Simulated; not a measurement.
{"formula": "Y2PoSe2", "space_group": "Immm", "property": "band gap", "method": {"name": "HSE06, without phonons or spin–orbit coupling, but for the values that name the coupling", "program": "dft", "known_error": "We have no test against measurement on compounds of Po or At, and in our tests on 56 of Tl, Pb or Bi, HSE06 without spin–orbit coupling missed the measured gap by 0.5 eV on average, and was usually too wide."}, "notes": ["HSE06's band edges were sought on its k-mesh, at points where the ground state's bands lie at or near their edges, and where its own levels pointed to a narrower gap. So a place that symmetry doesn't fix is usually taken from those bands, and is only rough.", "The change that spin–orbit coupling makes to the gap is from HSE06 made self-consistent with it.", "In our tests on 16 gaps under 4 eV, HSE06 with the coupling was 0.2 eV narrower than measured on average, and it can be 1 eV narrower in an ionic crystal.", "Coordinates of k are in the reciprocal axes of the conventional cell.", "The remaining notes are on the crystal's structure and ground state.", "Nearly all the compounds of Po from which the hull is built are copies of like elements' compounds, so a missing competing phase is likelier than usual."], "values": {"band_gap_eV": 1.98, "gap_type": "indirect", "valence_top_at": "Γ", "conduction_bottom_at": "zone-boundary point k = (0, 0, 1)", "least_direct_gap_eV": 2.33, "least_direct_gap_at": "near k = (0.37, 0.04, 1)", "band_gap_with_spin_orbit_eV": 1.52, "least_direct_gap_with_spin_orbit_eV": 2.07}, "structure": {"cell": {"a": 4.273, "b": 5.625, "c": 13.566}, "sites": [["Y", "4i", 0, 0, 0.168], ["Po", "2b", 0, 0.5, 0.5], ["Se", "4j", 0.5, 0, 0.3072]], "relaxed_in": "r²SCAN+rVV10", "starting_structure": "a guess, made by putting other elements into another crystal's structure, with its cell estimated from like compounds, by learned potentials and a fit to DFT's volumes"}, "ground_state": {"method": "r²SCAN+rVV10", "program": "dft", "energy_above_hull_meV_per_atom": 24, "band_gap_eV": 1.64, "band_gap_with_spin_orbit_eV": 1.22, "magnetic_order": "none"}, "run_times": {"this_property": ["HSE06 single point with band energies, 2 runs (5 atoms): 8 s (32 k-points, bands at 1 k-point) and 26 s (72 k-points, bands at 6 k-points) on 16 vCPUs (Intel Xeon).", "HSE06+SOC single point with band energies (5 atoms, 32 k-points, bands at 1 k-point): 2.0 min on 16 vCPUs (Intel Xeon).", "Together these used 41 vCPU-minutes."]}}